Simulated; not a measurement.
{"formula": "LuRuO4", "space_group": "P2_1/c", "property": "altermagnetism and spin splitting", "method": {"name": "r²SCAN", "program": "dft", "known_error": "Its classing of a given order agreed with a second analysis for all 137 antiferromagnets in our tests, so it is as sure as the calculated order and structure."}, "notes": ["The remaining notes are on the crystal's structure and ground state.", "r²SCAN can choose the wrong magnetic order, or give one to a crystal that really has none."], "caution": "The crystal's structure or ground state is in some doubt; see the notes after the results.", "values": {"is_altermagnet": false, "largest_spin_moment_within_a_sphere_μB": 1.36, "best_other_order_less_best_altermagnet_meV_per_magnetic_atom": -1.8}, "structure": {"cell": {"a": 7.408, "b": 5.214, "c": 7.298, "beta": 98.72}, "sites": [["Lu", "4e", 0.1527, 0.2176, 0.3892], ["Ru", "4e", 0.337, 0.729, 0.1959], ["O", "4e", 0.1078, 0.5205, 0.176], ["O", "4e", 0.1874, 0.0128, 0.1174], ["O", "4e", 0.3296, 0.6255, 0.9416], ["O", "4e", 0.4341, 0.1025, 0.8055]], "relaxed_in": "r²SCAN", "starting_structure": "a guess, made by putting other elements into another crystal's structure, and relaxing or resizing it with learned potentials"}, "ground_state": {"method": "r²SCAN", "program": "dft", "energy_above_hull_meV_per_atom": 0, "magnetic_order": "antiferromagnetic"}, "notes_on_the_results": {"notes": ["In the calculated order, spins are opposed in all of the Ru–Ru pairs at 3.56 Å and in all at 3.66 Å. The real crystal's pattern can be another.", "It isn't an altermagnet, since a translation takes one spin's atoms to the other's, which makes the two spins' bands the same at every k-point. Of the orders that were searched, the best altermagnet lies 1.8 meV per Ru higher. That compares the best order of each sort on the structure and k-points of the search's rougher runs, and so leaves out what each gains by relaxing.", "The remaining notes are on the crystal's structure and ground state.", "Without a U, the gap in r²SCAN of a compound with moments on an open d shell can be several times too narrow.", "The ground state leaves out spin–orbit coupling, which is strong on Ru, and can change or remove the moments, and with them the order and any gap."]}}